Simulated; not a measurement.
{"series": "Competing phases: a (100) superlattice of anatase TiO₂ and SnO₂, stress-free", "what_changes": "the number of planes of each", "about": "These values are gathered from the members' own records, and the series may have further members that aren't given here. A pair of members is compared in the methods that have both. The methods disagree on it if two put it in opposite orders, each by more than any stated margin, and it's otherwise too close to tell if one is within that margin. Signs are counted likewise. A percentage is null where the mean size is within the margin. Agreement between methods doesn't show that they're right.", "quantities": [{"quantity": "its energy over the compounds into which it could split, in meV per formula unit", "methods_and_checks": ["DFT in VASP at 0 K, in small ordered cells, from structures that the learned potential PET-MAD proposed. Each functional has its own relaxations, but for HSE06, which is on the r²SCAN+rVV10 structures. For such cells it has no check against measurements."], "members": [{"member": "3 and 1", "r²SCAN+rVV10": 140.4, "PBEsol": 120.6, "LDA": 137.6, "HSE06": 114.0}, {"member": "2 and 1", "r²SCAN+rVV10": 184.3, "PBEsol": 158.5, "LDA": 179.7, "HSE06": 150.8}, {"member": "1 and 1", "r²SCAN+rVV10": 235.3, "PBEsol": 190.7, "LDA": 219.0, "HSE06": 184.2}, {"member": "2 and 2", "r²SCAN+rVV10": 224.3, "PBEsol": 182.7, "LDA": 213.1, "HSE06": 172.2}], "agreement": {"margin": 1.5, "all methods": {"on_each_member's_sign": {"agree": 4, "disagree": 0}, "on_each_pair's_order": {"agree": 6, "disagree": 0}}, "PBEsol against r²SCAN+rVV10": {"on_each_member's_sign": {"agree": 4, "disagree": 0}, "on_each_pair's_order": {"agree": 6, "disagree": 0}, "mean_difference": -33.0, "mean_absolute_difference_as_percent_of_the_mean_size": 16.8, "mean_absolute_difference_in_changes_between_members_as_percent_of_their_mean_size": 27.8}, "LDA against r²SCAN+rVV10": {"on_each_member's_sign": {"agree": 4, "disagree": 0}, "on_each_pair's_order": {"agree": 6, "disagree": 0}, "mean_difference": -8.73, "mean_absolute_difference_as_percent_of_the_mean_size": 4.4, "mean_absolute_difference_in_changes_between_members_as_percent_of_their_mean_size": 14.5}, "HSE06 against r²SCAN+rVV10": {"on_each_member's_sign": {"agree": 4, "disagree": 0}, "on_each_pair's_order": {"agree": 6, "disagree": 0}, "mean_difference": -40.8, "mean_absolute_difference_as_percent_of_the_mean_size": 20.8, "mean_absolute_difference_in_changes_between_members_as_percent_of_their_mean_size": 29.2}}}]}